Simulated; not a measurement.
{"material": "P6₃/mmc InGaO₃(11-20) on Pbca PdSe₂(001)", "family": "junctions of semiconductors and insulators", "design": {"substrate": "PdSe2", "film": "InGaO3", "fit": 1}, "method": "One abrupt interface between two stoichiometric slabs in vacuum, at 0 K, with the film strained to the substrate. Indices are on the axes of each space group's standard setting. Each crystal was relaxed beforehand in r²SCAN+rVV10 in VASP. The learned potential PET-MAD ranked its faces and endings, and with D3 chose the arrangement, and but for magnetic metals and some other magnets set the film's thinning and inner displacements and each slab's far face, which DFT holds as they are. r²SCAN+rVV10 in our DFT code (PAW, 480 eV, dipole correction) relaxed up to 6 Å on each side of the interface, and the same atoms of each slab alone, for up to three pairs of endings. The values are those of the pair with the highest work of separation less the cost of its two cuts, which is the potential's less what the bare slabs gain in DFT. Band edges are those of the unstrained bulk crystals in HSE06, plus any spin–orbit shift, lined up by the atoms' potentials in each slab's middle, and followed to the interface along any field there. The spin–orbit shifts of PdSe₂ are HSE06's own, on that build. They're how far the whole zone's edges move, against the mean potential, when the coupling is turned on. The spin–orbit shifts of InGaO₃ are from r²SCAN in VASP.", "check_against_measurements": {"summary": "The valence offsets were compared with published measurements on 103 pairs, whatever face was measured, and the conduction offsets on 40, many of them derived from measured gaps. They were 0.91 and 0.93 eV off (root mean square). Half of the valence offsets were within 0.38 eV, but 19 missed by over 1 eV, and the worst by 3.9 eV. Sorted afterwards, those with a face that is said to be made neutral by a partly filled plane, or with a warning of a field, did no better than predicting no change, and those with a gap of over 6 eV were about 1.2 eV off. The work and the dipole are unchecked. About a fifth of the library was added after this comparison: most of its magnets, ordered alloys and semimetals, every crystal of over 24 atoms, and those with Pr, Nd or a noble gas.", "properties": {"valence offset": {"bar": "missed, with a mean error in a change of 0.92 eV, against a bar of 0.35 and 1.76 for predicting no change", "least_change_taken_as_resolved": "0.95 eV"}, "conduction offset": {"bar": "missed, with a mean error in a change of 0.70 eV, against a bar of 0.35 and 1.42 for predicting no change", "least_change_taken_as_resolved": "0.95 eV"}}}, "warnings": ["Nothing tests how far the two crystals would react in time, or whether this interface could be grown. Other faces, endings or oxygen contents can give very different values."], "caution": "Some of these results are doubtful; see the notes after them.", "substrate": {"formula": "PdSe2", "space_group": "Pbca", "lattice_lengths_A": [5.777, 5.901, 7.745], "face": "(001)", "cells_in_the_ending": 1, "outer_planes_before_relaxing": "Se₂, Pd₂ at 0.7 Å, Se₂ at 1.4 Å", "on_the_relaxed_bare_face": "each element's outermost atom lies at a depth of 0.0 Å for Se and 0.8 Å for Pd", "hse06_gap_eV": 0.6, "r2scan_rvv10_gap_without_spin_orbit_coupling_eV": 0.07, "spin_orbit_coupling_included": true, "bare_ionisation_energy_eV": 5.09, "bare_electron_affinity_eV": 4.49}, "film": {"formula": "InGaO3", "space_group": "P6_3/mmc", "lattice_lengths_A": [3.322, 3.322, 12.027], "face": "(11-20)", "cells_in_the_ending": 1, "outer_planes_before_relaxing": "In₂Ga₂O₆, In₂Ga₂O₆ at 1.7 Å", "on_the_relaxed_bare_face": "each element's outermost atom lies at a depth of 0.0 Å for O, 0.2 Å for In and 0.3 Å for Ga", "note": "The lattice lengths are the unstrained crystal's, and the bare levels the strained film's.", "hse06_gap_eV": 3.29, "r2scan_rvv10_gap_without_spin_orbit_coupling_eV": 2.19, "spin_orbit_coupling_included": true, "bare_ionisation_energy_eV": 7.2, "bare_electron_affinity_eV": 3.92}, "fit": "1 cell of InGaO₃(11-20) on 2 of PdSe₂(001), with [1-100] along [100], in 68.2 Å² and 182 atoms; the film is strained by +0.4% and −1.9% in the plane and +0.9% along its normal", "values": {"valence_offset_eV": -1.67, "conduction_offset_eV": 1.02, "work_of_separation_J_per_m2": 0.58, "shortest_distance_across_A": 2.75, "interface_dipole_eV": 0.45, "alignment": "straddling (type I), with the lower conduction edge in PdSe₂ and the higher valence edge in PdSe₂"}, "standard_errors": {}, "definitions": {"valence_offset_eV": "The film's valence edge less the substrate's.", "conduction_offset_eV": "The film's conduction edge less the substrate's.", "work_of_separation_J_per_m2": "The energy to part the interface into two relaxed slabs, with the film still strained.", "shortest_distance_across_A": "The shortest distance between an atom of the substrate and one of the film.", "interface_dipole_eV": "How far joining raises the film's levels against the substrate's, from where a common vacuum level puts them."}, "search": ["the learned potential PET-MAD, with D3's dispersion, relaxed 32 placings, and has a work of separation of 0.57 J/m² for this one", "PdSe₂ ends, before relaxing and in one cell of its face, in Se₂, Pd₂ at 0.7 Å, Se₂ at 1.4 Å", "InGaO₃ ends, before relaxing and in one cell of its face, in In₂Ga₂O₆, In₂Ga₂O₆ at 1.7 Å"], "other_endings": [], "bonding": "shortest distance across 2.75 Å (O–Se, the film's atom first); contacts within 1.17 times their covalent radii and 0.7 Å of both atoms' shortest: In–Se 2.9 per nm² at 2.76–2.84 Å, Ga–Se 1.5 per nm² at 2.79 Å", "structure": {"cell_A": [[5.777, 0.0, 0.0], [0.0, 11.802, 0.0], [0.0, 0.0, 53.76]], "symbols": "Se Se Pd Pd Se Se Se Se Pd Pd Se Se Se Se Pd Pd Se Se Se Se Pd Pd Se Se Se Se Pd Pd Se Se Se Se Pd Pd Se Se Se Se Pd Pd Se Se Se Se Pd Pd Se Se Se Se Pd Pd Se Se Se Se Pd Pd Se Se Se Se Pd Pd Se Se Se Se Pd Pd Se Se In In Ga Ga O O O O O O In In Ga Ga O O O O O O In In Ga Ga O O O O O O In In Ga Ga O O O O O O In In Ga Ga O O O O O O In In Ga Ga O O O O O O In In Ga Ga O O O O O O In In Ga Ga O O O O O O In In Ga Ga O O O O O O In In Ga Ga O O O O O O In In Ga Ga O O O O O O", "substrate_atoms": 72, "positions_from_the_learned_potential_A": [[5.14, 5.23, 6.92], [3.53, 2.28, 6.92], [2.92, 0.04, 7.71], [5.75, 2.99, 7.71], [0.64, 0.72, 8.37], [2.25, 3.67, 8.37], [3.53, 0.69, 10.73], [5.13, 3.64, 10.73], [0.0, 0.0, 11.44], [2.89, 2.95, 11.44], [2.24, 5.2, 12.16], [0.65, 2.25, 12.16], [5.13, 5.2, 14.59], [3.53, 2.25, 14.59], [2.89, 0.0, 15.31], [0.0, 2.95, 15.31], [0.65, 0.7, 16.03], [2.24, 3.65, 16.03], [3.53, 0.7, 18.46], [5.13, 3.65, 18.46], [0.0, 0.0, 19.18], [2.89, 2.95, 19.18], [2.24, 5.2, 19.91], [0.65, 2.25, 19.91], [5.13, 5.2, 22.33], [3.53, 2.25, 22.33], [2.89, 0.0, 23.06], [0.0, 2.95, 23.06], [0.65, 0.69, 23.77], [2.24, 3.64, 23.76], [3.56, 0.75, 26.11], [5.13, 3.68, 26.13], [0.0, 0.08, 26.9], [2.88, 2.99, 26.81], [2.23, 5.21, 27.49], [0.64, 2.33, 27.61], [5.14, 11.13, 6.92], [3.53, 8.18, 6.92], [2.92, 5.94, 7.71], [5.75, 8.89, 7.71], [0.64, 6.62, 8.37], [2.25, 9.57, 8.37], [3.53, 6.59, 10.73], [5.13, 9.54, 10.73], [0.0, 5.9, 11.44], [2.89, 8.85, 11.44], [2.24, 11.1, 12.16], [0.65, 8.15, 12.16], [5.13, 11.1, 14.59], [3.53, 8.15, 14.59], [2.89, 5.9, 15.31], [0.0, 8.85, 15.31], [0.65, 6.6, 16.03], [2.24, 9.55, 16.03], [3.53, 6.6, 18.46], [5.13, 9.55, 18.46], [0.0, 5.9, 19.18], [2.89, 8.85, 19.18], [2.24, 11.1, 19.91], [0.65, 8.15, 19.91], [5.13, 11.1, 22.33], [3.53, 8.15, 22.33], [2.89, 5.9, 23.06], [0.0, 8.85, 23.06], [0.64, 6.6, 23.77], [2.24, 9.54, 23.77], [3.55, 6.66, 26.14], [5.13, 9.63, 26.19], [5.77, 5.94, 26.83], [2.88, 8.9, 26.86], [2.25, 11.16, 27.54], [0.64, 8.17, 27.57], [3.01, 11.06, 46.63], [2.94, 5.16, 46.63], [1.39, 8.43, 46.55], [4.56, 2.53, 46.55], [3.21, 8.79, 46.72], [2.74, 2.89, 46.72], [1.06, 10.28, 46.84], [4.61, 0.66, 46.81], [4.9, 4.38, 46.83], [1.35, 6.56, 46.81], [0.09, 11.5, 45.2], [0.08, 5.6, 45.2], [4.06, 8.45, 45.08], [1.89, 2.55, 45.08], [0.19, 8.34, 45.07], [5.76, 2.44, 45.08], [4.1, 10.39, 44.91], [2.02, 0.6, 45.18], [1.86, 4.49, 44.91], [3.93, 6.5, 45.18], [2.99, 11.47, 43.4], [2.96, 5.57, 43.4], [1.1, 8.48, 43.38], [4.86, 2.58, 43.38], [3.03, 8.39, 43.43], [2.92, 2.49, 43.43], [1.09, 10.4, 43.45], [4.92, 0.65, 43.38], [4.86, 4.5, 43.45], [1.03, 6.55, 43.39], [0.09, 11.42, 41.74], [0.09, 5.52, 41.74], [3.94, 8.47, 41.74], [2.01, 2.57, 41.74], [0.09, 8.47, 41.74], [0.08, 2.57, 41.74], [3.94, 10.41, 41.74], [2.01, 0.63, 41.74], [2.01, 4.5, 41.74], [3.94, 6.53, 41.74], [2.98, 11.42, 40.07], [2.97, 5.52, 40.07], [1.05, 8.47, 40.07], [4.9, 2.57, 40.07], [2.98, 8.47, 40.07], [2.97, 2.57, 40.07], [1.05, 10.41, 40.07], [4.9, 0.63, 40.07], [4.9, 4.5, 40.07], [1.05, 6.53, 40.07], [0.09, 11.42, 38.39], [0.09, 5.52, 38.39], [3.94, 8.47, 38.39], [2.01, 2.57, 38.39], [0.09, 8.47, 38.39], [0.08, 2.57, 38.39], [3.94, 10.41, 38.39], [2.01, 0.63, 38.39], [2.01, 4.5, 38.39], [3.94, 6.53, 38.39], [2.98, 11.42, 36.71], [2.97, 5.52, 36.71], [1.05, 8.47, 36.71], [4.9, 2.57, 36.71], [2.98, 8.47, 36.71], [2.97, 2.57, 36.71], [1.05, 10.41, 36.71], [4.9, 0.63, 36.71], [4.9, 4.5, 36.72], [1.05, 6.53, 36.71], [0.09, 11.42, 35.04], [0.09, 5.52, 35.04], [3.94, 8.47, 35.04], [2.01, 2.57, 35.04], [0.09, 8.47, 35.04], [0.08, 2.57, 35.04], [3.94, 10.41, 35.04], [2.01, 0.63, 35.04], [2.01, 4.5, 35.04], [3.94, 6.53, 35.04], [2.97, 11.36, 33.38], [2.98, 5.47, 33.38], [1.08, 8.45, 33.41], [4.87, 2.55, 33.4], [3.02, 8.53, 33.35], [2.93, 2.63, 33.36], [1.04, 10.39, 33.4], [4.87, 0.62, 33.33], [4.91, 4.48, 33.4], [1.08, 6.52, 33.34], [0.08, 11.33, 31.6], [0.09, 5.4, 31.6], [4.03, 8.48, 31.69], [1.93, 2.58, 31.7], [0.14, 8.6, 31.75], [0.02, 2.69, 31.72], [3.91, 10.44, 31.59], [1.88, 0.64, 31.85], [2.05, 4.52, 31.6], [4.07, 6.53, 31.85], [2.97, 11.77, 30.14], [3.01, 5.85, 30.13], [1.32, 8.49, 30.24], [4.64, 2.61, 30.19], [3.16, 8.14, 30.06], [2.79, 2.25, 30.06], [1.29, 10.36, 30.03], [4.95, 0.74, 29.96], [4.66, 4.47, 29.96], [1.01, 6.63, 30.04]], "relaxed_positions_A": [[5.14, 5.23, 6.92], [3.53, 2.28, 6.92], [2.92, 0.04, 7.71], [5.75, 2.99, 7.71], [0.64, 0.72, 8.37], [2.25, 3.67, 8.37], [3.53, 0.69, 10.73], [5.13, 3.64, 10.73], [0.0, 0.0, 11.44], [2.89, 2.95, 11.44], [2.24, 5.2, 12.16], [0.65, 2.25, 12.16], [5.13, 5.2, 14.59], [3.53, 2.25, 14.59], [2.89, 0.0, 15.31], [0.0, 2.95, 15.31], [0.65, 0.7, 16.03], [2.24, 3.65, 16.03], [3.53, 0.7, 18.46], [5.13, 3.65, 18.46], [0.0, 0.0, 19.18], [2.89, 2.95, 19.18], [2.24, 5.2, 19.91], [0.65, 2.25, 19.91], [5.13, 5.2, 22.33], [3.53, 2.25, 22.33], [2.89, 0.0, 23.06], [0.0, 2.95, 23.06], [0.65, 0.7, 23.77], [2.24, 3.65, 23.77], [3.56, 0.75, 26.12], [5.14, 3.68, 26.15], [-0.01, 0.07, 26.95], [2.89, 2.98, 26.83], [2.22, 5.2, 27.5], [0.65, 2.32, 27.64], [5.14, 11.13, 6.92], [3.53, 8.18, 6.92], [2.92, 5.94, 7.71], [5.75, 8.89, 7.71], [0.64, 6.62, 8.37], [2.25, 9.57, 8.37], [3.53, 6.59, 10.73], [5.13, 9.54, 10.73], [0.0, 5.9, 11.44], [2.89, 8.85, 11.44], [2.24, 11.1, 12.16], [0.65, 8.15, 12.16], [5.13, 11.1, 14.59], [3.53, 8.15, 14.59], [2.89, 5.9, 15.31], [0.0, 8.85, 15.31], [0.65, 6.6, 16.03], [2.24, 9.55, 16.03], [3.53, 6.6, 18.46], [5.13, 9.55, 18.46], [0.0, 5.9, 19.18], [2.89, 8.85, 19.18], [2.24, 11.1, 19.91], [0.65, 8.15, 19.91], [5.13, 11.1, 22.33], [3.53, 8.15, 22.33], [2.89, 5.9, 23.06], [0.0, 8.85, 23.06], [0.65, 6.6, 23.77], [2.24, 9.55, 23.77], [3.54, 6.67, 26.15], [5.12, 9.63, 26.2], [5.75, 5.94, 26.86], [2.88, 8.89, 26.89], [2.24, 11.16, 27.57], [0.62, 8.17, 27.59], [3.01, 11.06, 46.64], [2.95, 5.16, 46.64], [1.4, 8.42, 46.56], [4.56, 2.52, 46.56], [3.22, 8.79, 46.72], [2.74, 2.89, 46.73], [1.06, 10.28, 46.85], [4.61, 0.65, 46.82], [4.9, 4.38, 46.84], [1.35, 6.55, 46.82], [0.1, 11.5, 45.21], [0.08, 5.59, 45.21], [4.07, 8.44, 45.09], [1.89, 2.54, 45.09], [0.19, 8.34, 45.08], [5.76, 2.43, 45.08], [4.1, 10.39, 44.92], [2.03, 0.6, 45.19], [1.86, 4.49, 44.92], [3.93, 6.5, 45.18], [2.99, 11.47, 43.4], [2.96, 5.57, 43.4], [1.1, 8.47, 43.39], [4.86, 2.57, 43.39], [3.03, 8.39, 43.44], [2.93, 2.49, 43.44], [1.09, 10.4, 43.46], [4.92, 0.64, 43.39], [4.87, 4.5, 43.46], [1.04, 6.54, 43.39], [0.09, 11.41, 41.75], [0.09, 5.51, 41.75], [3.95, 8.46, 41.75], [2.01, 2.56, 41.75], [0.1, 8.46, 41.75], [0.08, 2.56, 41.75], [3.94, 10.4, 41.75], [2.02, 0.62, 41.75], [2.02, 4.5, 41.75], [3.94, 6.52, 41.75], [2.98, 11.41, 40.08], [2.98, 5.51, 40.08], [1.06, 8.46, 40.08], [4.9, 2.56, 40.08], [2.99, 8.46, 40.08], [2.97, 2.56, 40.08], [1.05, 10.4, 40.08], [4.91, 0.62, 40.08], [4.91, 4.5, 40.08], [1.05, 6.52, 40.08], [0.09, 11.41, 38.4], [0.09, 5.51, 38.4], [3.95, 8.46, 38.4], [2.01, 2.56, 38.4], [0.1, 8.46, 38.4], [0.08, 2.56, 38.4], [3.94, 10.4, 38.4], [2.02, 0.62, 38.4], [2.02, 4.5, 38.4], [3.94, 6.52, 38.4], [2.98, 11.41, 36.72], [2.98, 5.51, 36.72], [1.06, 8.46, 36.72], [4.9, 2.56, 36.72], [2.99, 8.46, 36.72], [2.97, 2.56, 36.72], [1.05, 10.4, 36.72], [4.91, 0.62, 36.72], [4.91, 4.5, 36.72], [1.05, 6.52, 36.72], [0.09, 11.41, 35.05], [0.09, 5.51, 35.05], [3.95, 8.46, 35.05], [2.01, 2.56, 35.05], [0.1, 8.46, 35.05], [0.08, 2.56, 35.05], [3.94, 10.4, 35.05], [2.02, 0.62, 35.05], [2.02, 4.5, 35.05], [3.94, 6.52, 35.05], [2.97, 11.36, 33.39], [2.99, 5.46, 33.39], [1.09, 8.45, 33.42], [4.87, 2.55, 33.41], [3.02, 8.53, 33.36], [2.94, 2.62, 33.36], [1.04, 10.38, 33.41], [4.88, 0.63, 33.33], [4.92, 4.48, 33.41], [1.08, 6.52, 33.34], [0.09, 11.32, 31.61], [0.09, 5.39, 31.62], [4.03, 8.47, 31.7], [1.93, 2.58, 31.7], [0.15, 8.6, 31.76], [0.02, 2.7, 31.72], [3.91, 10.43, 31.6], [1.88, 0.64, 31.86], [2.06, 4.52, 31.6], [4.08, 6.53, 31.86], [2.97, 11.76, 30.16], [3.02, 5.84, 30.15], [1.33, 8.48, 30.27], [4.63, 2.6, 30.2], [3.16, 8.14, 30.06], [2.8, 2.25, 30.06], [1.29, 10.35, 30.03], [4.96, 0.74, 29.96], [4.67, 4.46, 29.95], [1.02, 6.63, 30.05]], "largest_force_eV_per_A": 0.066}, "notes_on_the_results": {"warnings": ["The comparison with measurements had no search of the whole zone, and took every spin–orbit shift from r²SCAN, so it doesn't test how the edges of PdSe₂ are found here."]}, "run_times": ["structure search with the learned potential PET-MAD and D3 (182 atoms): 479 s on 16 vCPUs (Intel Xeon).", "r²SCAN+rVV10 potentials and edges of a bulk crystal in our DFT code, 2 runs (10 to 12 atoms): 6 to 7 s each on 16 vCPUs (AMD EPYC).", "HSE06 band edges of a bulk crystal in our DFT code, 2 runs (10 to 12 atoms): 8 to 19 s each on 16 vCPUs (AMD EPYC).", "r²SCAN+rVV10 relaxation of a slab in our DFT code, 3 runs (72 to 182 atoms): 153 to 777 s each on 16 vCPUs (Intel Xeon).", "r²SCAN+rVV10 single point of a slab in our DFT code, 3 runs (72 to 182 atoms): 44 to 380 s each on 16 vCPUs (AMD EPYC, Intel Xeon).", "HSE06 band edges of PdSe₂, at listed points and over the zone, in our DFT code (12 atoms): 21 s on 16 vCPUs (AMD EPYC).", "HSE06 band edges of PdSe₂ over the zone, without and with spin–orbit coupling, each started from r²SCAN, in our DFT code (12 atoms): 339 s on 16 vCPUs (Intel Xeon).", "HSE06 band edges of InGaO₃, at listed points and over the zone, in our DFT code (10 atoms): 13 s on 16 vCPUs (AMD EPYC)."]}